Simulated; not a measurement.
{"property": "local vibrational modes of a defect", "host": "4H-SiC", "formula": "SiC", "defect": "Ti on a site of Si paired with an interstitial C", "symbol": "Ti_Si–C_i", "charge": "-2", "space_group_of_the_host": "P6_3mc", "series": ["Local modes of an interstitial C paired with another defect, in 4H-SiC", "Local modes of Ti_Si–C_i in 4H-SiC, by charge", "Local modes of Ti_Si–C_i(-2) across hosts"], "method": "Every value is calculated by DFT, and not measured, in the plane-wave PAW program VASP 6.6.1, and is in the meta-GGA r²SCAN unless it's under another method's name. The cell has 96 sites, on the lattice of r²SCAN in our DFT code, with one mean-value k-point, a cutoff of 500 eV and the PAW files C_GW_new, Si and Ti_sv_GW. Its charge has a uniform background, and its forces no correction for that. Each run began with a rough one in PBEsol, from neutral atoms, whose mismatch in charge can set off a BRMIX warning there. The form and spin that it starts from were the lowest at this charge in HSE06, in a search of many sites, shapes and spins in our DFT code, on an earlier build, in which this charge is stable for some Fermi levels. That leaves out states whose carrier spreads into the host's bands. Such a search misses a lower form in about 4% of cases. r²SCAN relaxed that start, and moved the light atom (C#1) by ±0.02 Å along three axes. The other force constants began as the perfect supercell's in r²SCAN, with guessed springs for new bonds. Those that a local mode needs were then calculated, by further moves along it, until at least 95% of it lay along calculated moves. That analysis is by our own code. To compare methods, the screened hybrid HSE06 and the GGAs PBEsol and RPBE were each set to relax the defect in that cell, and to move it there along the highest of those modes, up to three (only the highest of a degenerate set), allowing for a small change in their shape. All keep that one lattice. Each method's own would change its values. There is no dispersion term, spin–orbit coupling, temperature or zero-point expansion of the lattice.", "lab_check": "For modes of heavier atoms, r²SCAN passed a check against 45 measured lines in semiconductors, with none in an oxide. It found no mode for one. Its harmonic values of the rest were 2.0% off on average and 9% at worst, and its changes between defects in one host were 8% off, with the right sign in 269 of the 270 that were over 3%. HSE06 was about 2% off, and PBEsol and RPBE 3 to 4% too low. Over both H and heavier atoms, 45 isotope shifts were 4.6% off. Most of the measured lines were read in abstracts, reviews and tables, and no mode in a gap of the host's bands was among them.", "known_error": "In 95 defects in oxides, nitrides and other crystals with wide gaps, a cell of about twice this size changed local modes by 0.5% on average and 2.6% at most, but for one that relaxed otherwise. A 2×2×2 k-mesh changed those of about 120 defects by 0.2% on average and 3% at most. Harder PAW files at 950 eV changed 115 defects' modes by 0.5% on average and 7% at most. Moving every atom changed three defects' by at most 0.2%. A mode near a band's edge can count as local in one cell and not in another, and one can be missed if it's weakly localised, above all in a gap, or if it lies mostly on a displaced neighbour. Under 1,000 cm⁻¹ HSE06's values, which come from its forces, are now and then rough. ", "definitions": "A local mode here lies outside the perfect crystal's phonon bands (over 1% above their top, or in a gap and 2.5% clear of them), and has at least 30% of its kinetic energy on the light atoms and their neighbours. The defect's other atoms may have modes of their own, which are given apart, and only where they were calculated and lie over 2% above the bands. The point group is that of the atoms within about 3 Å of the defect, to 0.05 Å. Modes that it makes degenerate are given as one, at their mean, since the cell's shape and its k-points can split them, and can lower the point group too. Wavenumbers are harmonic unless they're called anharmonic, and are for each element's commonest isotope. Whether a mode shows in infrared absorption or Raman scattering isn't calculated. A light atom's force constants and own wavenumbers are with every other atom held, along its three principal axes, and aren't lines of a spectrum. Its quartiles are those of the wavenumbers among which its kinetic energy along that axis is shared once all atoms move. Inside the host's bands these are rough, since they rest mostly on the perfect crystal's force constants, and are no sharp lines. A small v is a vacancy.", "structure_in_r²SCAN": {"shape": "One Ti lies on a 4-fold site of Si, with 5 C at 1.96 to 2.07 Å. One C lies 0.78 Å from a 4-fold site of C, with 1 C at 1.46 Å, 2 Si at 1.73 to 1.86 Å and 1 Ti at 1.96 Å. Those two atoms are 1.96 Å apart. Of the host's other atoms, these have drawn apart: C–Si from 1.88 to 2.85 Å.", "point_group": "Cs", "atoms_Å": {"C#1": "0.000 0.000 0.000", "C#2": "1.456 0.002 0.003", "Si#3": "-1.041 -1.104 0.835", "Si#4": "0.729 -0.147 -1.702", "Ti#5": "0.718 1.645 0.777", "Si#6": "2.495 -1.103 0.834"}, "largest_force_left_eV/Å": 0.007}, "electrons_in_r²SCAN": {"net_spin_μB": 0, "least_gap_within_one_spin_at_the_k_point_eV": 1.39, "energies_of_other_net_spins_above_it_unrelaxed_eV": {"2 μB": 1.39}}, "top_of_the_host's_phonon_bands_in_r²SCAN": "956 cm⁻¹, from the force constants of a perfect cell of 160 sites. Those lack the long-range field of the longest longitudinal optical waves, which may lie higher, or in a gap. Without that field a gap among the optical bands can also close, and a mode in it then isn't listed.", "local_modes": [{"r²SCAN_wavenumber_cm⁻¹": 1356, "degeneracy": 1, "lies": "42% above the host's phonon bands", "motion": "It mainly stretches C#2–C#1.", "shares_of_its_kinetic_energy": {"C#2": 0.48, "C#1": 0.46, "Si#6": 0.02}, "moves_for_a_longest_of_1": {"C#1": "-0.91 -0.31 0.21", "C#2": "0.92 -0.33 0.21", "Si#3": "0.06 0.09 -0.07", "Si#4": "0.00 0.01 -0.09", "Ti#5": "0.00 0.05 0.02", "Si#6": "-0.07 0.10 -0.07"}, "changes_of_bonds_with_those_moves": {"C#1–C#2": 1.83, "C#1–Si#3": -0.98, "C#1–Si#4": 0.61, "C#1–Ti#5": 0.56}, "direction_of_C#1's_move": "78° from the c axis", "isotopes_in_r²SCAN": [{"change": "¹³C in place of ¹²C at C#1", "wavenumber_cm⁻¹": 1332, "shift_cm⁻¹": -23.3}, {"change": "¹³C in place of ¹²C at C#2", "wavenumber_cm⁻¹": 1332, "shift_cm⁻¹": -24.2}], "by_method_cm⁻¹": {"r²SCAN": 1356, "HSE06": 1365, "PBEsol": 1326, "RPBE": 1322}, "methods'_range_as_%_of_their_mean": 3.2}, {"r²SCAN_wavenumber_cm⁻¹": 1050, "degeneracy": 1, "lies": "10% above the host's phonon bands", "motion": "It mainly stretches Si#3–C#1.", "shares_of_its_kinetic_energy": {"C#1": 0.39, "C#2": 0.38, "Si#6": 0.08, "Si#3": 0.07}, "moves_for_a_longest_of_1": {"C#1": "0.62 0.68 -0.38", "C#2": "0.60 -0.69 0.38", "Si#3": "-0.15 -0.20 0.15", "Ti#5": "-0.05 0.00 0.00", "Si#6": "-0.16 0.20 -0.15"}, "changes_of_bonds_with_those_moves": {"C#1–Si#3": 1.28, "C#1–Si#4": -0.56, "C#1–Ti#5": -0.67}, "direction_of_C#1's_move": "68° from the c axis", "isotopes_in_r²SCAN": [{"change": "¹³C in place of ¹²C at C#1", "wavenumber_cm⁻¹": 1034, "shift_cm⁻¹": -16.7}, {"change": "¹³C in place of ¹²C at C#2", "wavenumber_cm⁻¹": 1034, "shift_cm⁻¹": -16.3}], "by_method_cm⁻¹": {"r²SCAN": 1050, "HSE06": 1052, "PBEsol": 1016, "RPBE": 1023}, "methods'_range_as_%_of_their_mean": 3.6}], "light_atoms_in_r²SCAN": [{"atom": "C#1", "neighbours_Å": {"C#2": 1.456, "Si#3": 1.732, "Si#4": 1.857, "Ti#5": 1.955}, "principal_axes": [{"axis": "-0.84 -0.47 0.26", "force_constant_eV/Å²": 54.8, "own_wavenumber_cm⁻¹": 1114, "quartiles_cm⁻¹": [1050, 1050, 1360]}, {"axis": "0.10 0.35 0.93", "force_constant_eV/Å²": 18.2, "own_wavenumber_cm⁻¹": 643, "quartiles_cm⁻¹": [530, 590, 820]}, {"axis": "-0.53 0.81 -0.25", "force_constant_eV/Å²": 16.4, "own_wavenumber_cm⁻¹": 610, "quartiles_cm⁻¹": [360, 450, 750]}]}], "bonds_by_method_Å": {"C#1–C#2": {"r²SCAN": 1.456, "HSE06": 1.455, "PBEsol": 1.455, "RPBE": 1.462}}, "host_crystal": {"primitive_cell_Å": ["3.0779 0.0000 0.0000", "-1.5390 2.6655 0.0000", "0.0000 0.0000 10.0772"], "supercell_matrices": {"96 sites": [[4, 2, 0], [-2, 2, 0], [1, 2, 1]]}}, "run_times": ["r²SCAN relaxation, force constants and local modes, in VASP, in the small cell (97 atoms): 1,289 s on 16 vCPUs (AMD EPYC).", "HSE06 relaxation and displacements, in VASP, in the small cell (97 atoms): 1,066 s on 32 vCPUs (AMD EPYC).", "PBEsol relaxation and displacements, in VASP, in the small cell (97 atoms): 338 s on 16 vCPUs (AMD EPYC).", "RPBE relaxation and displacements, in VASP, in the small cell (97 atoms): 457 s on 16 vCPUs (AMD EPYC).", "r²SCAN single point at another spin, in VASP, in the small cell (97 atoms): 131 s on 16 vCPUs (Intel Xeon)."]}